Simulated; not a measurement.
{"series": "Adsorption of the compounds MCl4 on hydroxylated monoclinic ZrO₂(-111), with 4.5 bridging OH per nm²", "what_changes": "the central atom M", "about": "These values are gathered from the members' own records, and the series may have further members that aren't given here. A pair of members is compared in the methods that have both. The methods disagree on it if two put it in opposite orders, each by more than any stated margin, and it's otherwise too close to tell if one is within that margin. Signs are counted likewise. A percentage is null where the mean size is within the margin. Agreement between methods doesn't show that they're right.", "quantities": [{"quantity": "adsorption energy, in eV", "methods_and_checks": ["Plane-wave PAW DFT, with one adsorbate in a periodic slab's cell. A learned potential proposed the poses, r²SCAN+rVV10 relaxed the best, and the other functionals took its lowest structure, which they relaxed again on metals and left as it was elsewhere, so another form may be lower in them. Each value is for the lowest structure found in which the adsorbate stays whole, counted from the clean slab and the free adsorbate, and is negative for binding. A member that reacted in every start, or in effect in its lowest structure, is missing. Reactions weren't searched for and no barrier was calculated, so a member with no remark on a lower product may be only metastable too. Members can also differ in their cell, as each one's coverage shows, and unlike surfaces in their slab's thickness and in how fully they're ended."], "members": [{"member": "SiCl4", "note": "0.8 per nm²; Cl bonded to the surface's Zr at 2.67 Å, hydrogen-bonded, with 1 Si–Cl bond much stretched, with 1 Zr–O bond of the slab opened; its class is unchecked against measurements; its own record has a doubt", "r²SCAN+rVV10": -2.27, "rev-vdW-DF2": -1.88, "RPBE-D3": -1.59, "HSE06-D3": -2.68, "ωB97M-V": -2.42}, {"member": "TiCl4", "note": "0.8 per nm²; Ti bonded to the surface's O at 1.94 Å, hydrogen-bonded, with 1 Zr–O bond of the slab opened; its class is unchecked against measurements", "r²SCAN+rVV10": -2.87, "rev-vdW-DF2": -2.38, "RPBE-D3": -2.16, "HSE06-D3": -3.32, "ωB97M-V": -3.04}, {"member": "GeCl4", "note": "0.8 per nm²; Cl bonded to the surface's Zr at 2.71 Å, hydrogen-bonded, with 1 Zr–O bond of the slab opened; its class is unchecked against measurements", "r²SCAN+rVV10": -2.03, "rev-vdW-DF2": -1.6, "RPBE-D3": -1.37, "HSE06-D3": -2.32, "ωB97M-V": -2.07}, {"member": "SnCl4", "note": "0.8 per nm²; Cl bonded to the surface's Zr at 2.79 Å, hydrogen-bonded, with 1 Zr–O bond of the slab opened; its class is unchecked against measurements", "r²SCAN+rVV10": -2.75, "rev-vdW-DF2": -2.22, "RPBE-D3": -2.01, "HSE06-D3": -3.02, "ωB97M-V": -2.78}, {"member": "HfCl4", "note": "0.8 per nm²; Hf bonded to the surface's O at 2.10 Å, hydrogen-bonded, with 1 Zr–O bond of the slab opened; its class is unchecked against measurements", "r²SCAN+rVV10": -3.46, "rev-vdW-DF2": -2.94, "RPBE-D3": -2.65, "HSE06-D3": -3.88, "ωB97M-V": -3.7}], "agreement": {"margin": 0.05, "all methods": {"on_each_member's_sign": {"agree": 5, "disagree": 0}, "on_each_pair's_order": {"agree": 10, "disagree": 0}}, "rev-vdW-DF2 against r²SCAN+rVV10": {"on_each_member's_sign": {"agree": 5, "disagree": 0}, "on_each_pair's_order": {"agree": 10, "disagree": 0}, "mean_difference": 0.472, "mean_absolute_difference_as_percent_of_the_mean_size": 17.6, "mean_absolute_difference_in_changes_between_members_as_percent_of_their_mean_size": 10.7}, "RPBE-D3 against r²SCAN+rVV10": {"on_each_member's_sign": {"agree": 5, "disagree": 0}, "on_each_pair's_order": {"agree": 10, "disagree": 0}, "mean_difference": 0.72, "mean_absolute_difference_as_percent_of_the_mean_size": 26.9, "mean_absolute_difference_in_changes_between_members_as_percent_of_their_mean_size": 10.4}, "HSE06-D3 against r²SCAN+rVV10": {"on_each_member's_sign": {"agree": 5, "disagree": 0}, "on_each_pair's_order": {"agree": 10, "disagree": 0}, "mean_difference": -0.368, "mean_absolute_difference_as_percent_of_the_mean_size": 13.8, "mean_absolute_difference_in_changes_between_members_as_percent_of_their_mean_size": 14.2}, "ωB97M-V against r²SCAN+rVV10": {"on_each_member's_sign": {"agree": 5, "disagree": 0}, "on_each_pair's_order": {"agree": 10, "disagree": 0}, "mean_difference": -0.126, "mean_absolute_difference_as_percent_of_the_mean_size": 4.7, "mean_absolute_difference_in_changes_between_members_as_percent_of_their_mean_size": 15.9}}}]}